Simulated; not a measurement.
{"capacitor": "A film of polar (Pca2₁) Hf₀.₅Zr₀.₅O₂ (001), 8 cation planes thick, at the polar bulk's lattice, between Mo(110) electrodes, polarised upwards, with one O vacancy between cation planes 7 and 8, on a site that is fourfold in the bulk", "model": "It's a periodic stack at 0 K, which starts as one domain with abrupt, coherent interfaces, though the search may move their outermost anions. One slab of the electrode joins the film's top to the next image's bottom, which shorts the capacitor. The cell's area is 79.2 Å², each plane has 6 of the film's cations, and the electrodes are strained onto it. The alloy is one ordered arrangement, with the same composition in every layer, so its gap can differ from a random alloy's. Unless a change is named, the film starts stoichiometric, with each face ending in half of a plane of O, one for each outermost cation. Polarisation is counted from the cubic fluorite's, with every O kept between its two planes of cations.", "method": "Plane-wave PAW DFT in VASP 6.6.1 at 520 eV, with 2 irreducible k-points, Gaussian smearing of 0.15 eV and no spin. For each face the learned potential PET-MAD proposed structures, from a basin-hopping search of the registry and the outermost atoms' places, at one orientation of the electrode. Where it found several low ones, they were ranked by three DFT steps each, in a film of 6 cation planes whose middle was held as in the bulk. The whole stack's atoms and its third cell vector were then relaxed in r²SCAN+rVV10, with PET-MAD proposing the steps. Every other method is a single point on that structure. In that relaxed stack PET-MAD tried 6 anions to take. After three DFT steps its best starts had 0.00 eV, 0.33 eV and 0.00 eV (from the unrelaxed site) over the one that was relaxed in r²SCAN+rVV10, as a neutral cell. The defect repeats every 79 Å² (1.3×10¹⁴ cm⁻²), with its nearest image 5.2 Å away. A defect can trade electrons with the electrodes, and a charged one is then a sheet of charge, which can cost more than a dilute one would. The O goes to O₂ at 0 K, with no zero-point energy or correction of the molecule's binding. Where atoms took each other's sites, the defect is given where it ended. The emptied site is carried with the cation planes beside it. The bands' shifts are those of the electrostatic potential at the cations. A barrier is the distance from the Fermi level to the film's band edge, extrapolated to its outermost cations along the straight line of the electrostatic potential at its middle's atoms, whose slope is the field. In a polar (001) fluorite that line is fitted with a tail from each face, which falls to 31% a plane, so its field is the one that the middle would have without the faces' distortions. r²SCAN+rVV10's edges are those of a crystal that repeats the film's middle, on a Γ-centred mesh and without spin–orbit coupling. A layer's offset is null where it lacks a fifth or more of the bulk's anions.", "known_errors": "These energies have no measured values to be checked against. Faces of nearly the same energy can have very different barriers, and the search can miss a lower one. Between HfO₂, Hf₀.₅Zr₀.₅O₂ and ZrO₂ on one electrode, beyond the usual shift between those films, 30% of the barriers differed by over 0.25 eV (14% of their mean), and the worst by 2.5 eV, which can reverse the change on switching. So such a difference may come from the face that was found, and not from the film or electrode.", "numerical_checks": "The relaxation took 4 DFT points, and left a largest force of 0.024 eV/Å. A single point with spin ended with no moment over 0.05 µB.", "the_film's_bulk": {"lattice": "stress-free", "atoms_in_its_cell": 12, "that_cell's_r²SCAN+rVV10_edges_A": [5.245, 5.035, 5.057], "angles_deg": [90.0, 90.0, 90.0], "gaps_eV": {"r²SCAN+rVV10": 4.59, "PBEsol": 4.03, "LDA": 3.97, "RPBE": 4.14, "TASK": 5.33, "HSE06": 5.75}, "the_polar_phase's_r²SCAN+rVV10_polarisation_across_the_film_uC_per_cm2": 54.7, "its_PBEsol_optical_permittivity": 5.22}, "the_electrodes": {"crystal": "bcc Mo", "face": "Mo(110)", "r²SCAN+rVV10_bulk_a_b_c_A": [3.14, 3.14, 3.14], "principal_strains_to_fit_the_film_percent": [2.6, 0.7], "atomic_planes": 5, "atoms_in_its_first_plane": {"Mo": 11}}, "energy_to_make_it_eV": {"r²SCAN+rVV10": 5.99, "PBEsol": 5.52, "LDA": 5.96, "RPBE": 5.05, "the_methods_agree_in_sign": "yes", "PBEsol_on_a_finer_k-mesh": 5.54}, "without_the_defect": {"outcome": "It stays polar, with 98% of the bulk's polarisation across its middle.", "r²SCAN+rVV10_barriers_at_the_bottom_and_top_eV": {"for_electrons": [1.57, 1.49], "for_holes": [3.03, 3.11]}, "r²SCAN+rVV10_upward_field_MV_per_cm": -0.4}, "r²SCAN+rVV10_surroundings": {"the_emptied_site": {"height_above_the_bottom_cation_plane_A": 16.27, "its_nearest_atoms_before_A": "Zr 2.12; Hf 2.12; Zr 2.20; Hf 2.26; O 2.43; O 2.43; O 2.54; O 2.62", "and_after_A": "Hf 2.08; Zr 2.13; Zr 2.18; O 2.27; O 2.29; Hf 2.30; O 2.52; O 2.54"}, "electrons_that_the_electrode's_own_atoms_gain_at_the_bottom_and_top_by_Bader": [-0.01, 0.05], "cation_planes_from_the_bottom": {"height_A": [0.0, 2.5, 5.04, 7.57, 10.09, 12.62, 15.13, 17.61], "cations'_offset_above_their_layer's_anions_A": [null, 0.27, 0.29, 0.29, 0.29, 0.29, 0.28, null], "that_offset_in_the_bulk_A": [0.29, 0.29, 0.29, 0.29, 0.29, 0.29, 0.29, 0.29], "states_at_the_Fermi_level_per_eV_and_cation": [0.096, 0.0057, 0.00031, 2.8e-05, 8.9e-05, 0.0011, 0.015, 0.16], "cations'_mean_Bader_charge_e": [2.45, 2.67, 2.67, 2.67, 2.67, 2.67, 2.57, 2.16], "that_offset_without_the_defect_A": [null, 0.27, 0.28, 0.28, 0.29, 0.29, 0.28, null], "the_defect's_shift_of_the_bands_against_the_Fermi_level_eV": [0.01, 0.02, 0.03, 0.04, 0.05, 0.05, 0.13, 0.15]}}, "r²SCAN+rVV10_structure": {"formula": "O95Hf24Zr24Mo55", "cell_A": [[5.245, 0.0, 0.0], [0.005, 15.105, 0.0], [1.467, 2.649, 31.621]], "only_these_atoms_are_printed": "those within 4.5 Å of the defect", "the_emptied_site_x_y_z_A": [1.41, 13.97, 16.27], "atoms_x_y_z_A": "Zr 2.81 15.07 12.64; Hf 0.22 12.71 12.66; O 4.64 0.88 13.17; O 1.98 1.72 13.19; O 1.98 11.72 13.27; O 3.94 13.68 13.86; O 1.30 14.05 14.00; Hf 5.06 0.00 15.05; Zr 2.65 12.65 15.14; Zr 2.41 2.66 15.15; Hf 5.10 9.91 15.17; O 3.20 0.82 15.53; O 0.61 1.71 15.62; O 1.04 11.53 15.77; O 3.81 11.20 16.35; O 4.13 13.76 16.44; Hf 0.30 12.59 17.36; Zr 2.76 0.01 17.54; Hf 0.14 2.61 17.63; O 2.05 1.91 17.86; O 4.64 0.79 17.97; O 1.71 11.43 18.44; O 1.25 13.99 18.55; Mo 0.06 13.18 20.29; Mo 2.42 14.55 20.31"}, "run_times": ["r²SCAN+rVV10 relaxation of the film's bulk crystal in VASP (12 atoms): 974 s on 32 vCPUs (AMD EPYC).", "r²SCAN+rVV10, PBEsol, LDA, RPBE, TASK band edges of the film's bulk crystal in VASP (12 atoms): 110 s on 32 vCPUs (AMD EPYC).", "HSE06 band edges of the film's bulk crystal in VASP (12 atoms): 2,856 s on 32 vCPUs (AMD EPYC).", "r²SCAN+rVV10 Berry phases and PBEsol optical permittivity of the film's bulk crystal in VASP (12 atoms): 1,084 s on 32 vCPUs (AMD EPYC).", "r²SCAN+rVV10 relaxation of an electrode's bulk crystal in VASP (2 atoms): 164 s on 16 vCPUs (AMD EPYC).", "r²SCAN+rVV10 relaxation and single points of a molecule in VASP (2 atoms): 313 s on 16 vCPUs (AMD EPYC).", "search for an interface's structure with the learned potential PET-MAD, 2 runs (127 atoms): 973 to 1,125 s each on 32 vCPUs (AMD EPYC).", "first relaxation of a capacitor with the learned potential PET-MAD, 8 runs (163 to 199 atoms): 22 to 30 s each on 8 vCPUs (AMD EPYC).", "r²SCAN+rVV10 relaxation of a capacitor in VASP, with steps from PET-MAD, 12 runs (163 to 199 atoms): 1,521 to 5,478 s each on 32 vCPUs (AMD EPYC, Intel Xeon).", "search for a defect's site with the learned potential PET-MAD (199 atoms): 71 s on 32 vCPUs (AMD EPYC).", "r²SCAN+rVV10 single point of a capacitor in VASP, with Bader charges by critic2, 2 runs (198 to 199 atoms): 1,670 to 2,092 s each on 32 vCPUs (AMD EPYC, Intel Xeon).", "PBEsol, LDA, RPBE single points of a capacitor in VASP, 2 runs (198 to 199 atoms): 1,727 to 2,089 s each on 32 vCPUs (AMD EPYC).", "PBEsol single point of a capacitor in VASP, 2 runs (198 to 199 atoms): 1,021 to 1,332 s each on 32 vCPUs (AMD EPYC, Intel Xeon).", "r²SCAN+rVV10 single point of a capacitor with spin in VASP, 2 runs (198 to 199 atoms): 3,489 to 4,545 s each on 32 vCPUs (AMD EPYC).", "TASK single point of a capacitor in VASP (199 atoms): 3,344 s on 32 vCPUs (AMD EPYC).", "r²SCAN+rVV10 band edges and Berry phase of a crystal that repeats the film's middle in VASP (12 atoms): 83 s on 32 vCPUs (AMD EPYC)."]}